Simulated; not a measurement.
{"material": "Pm-3m MgAu(110) on P6₃mc AlN(10-10)", "family": "metals on semiconductors and insulators", "design": {"substrate": "AlN", "film": "MgAu", "fit": 1}, "method": "One abrupt interface between two stoichiometric slabs in vacuum, at 0 K, with the film strained to the substrate. Indices are on the axes of each space group's standard setting. Each crystal was relaxed beforehand in r²SCAN+rVV10 in VASP. The learned potential PET-MAD ranked its faces and endings, and with D3 chose the arrangement, and but for magnetic metals and some other magnets set the film's thinning and inner displacements and each slab's far face, which DFT holds as they are. r²SCAN+rVV10 in our DFT code (PAW, 480 eV, dipole correction) relaxed up to 6 Å on each side of the interface, and the same atoms of each slab alone, for up to three pairs of endings. The values are those of the pair with the highest work of separation less the cost of its two cuts, which is the potential's less what the bare slabs gain in DFT. Band edges are those of the unstrained bulk crystals in HSE06, plus any spin–orbit shift from r²SCAN in VASP, lined up by the atoms' potentials in each slab's middle, and followed to the interface along any field there.", "check_against_measurements": {"summary": "The barriers were compared with published measurements on 249 pairs, whatever face was measured and with a pair's two barriers related by its measured gap, and were 0.45 eV off for electrons and 0.53 for holes (root mean square), with the largest misses on wide gaps. Their differences between two substrates under one metal beat predicting none, though for electrons only narrowly without the gaps of over 5 eV, but those between two metals on one substrate didn't: they were 0.44 eV off against 0.38, though 70% of those measured at 0.2 eV or more had the right sign. The works were compared with those of 62 pairs, mostly from liquid drops on ceramics or glass and then raised by 28% (the median by which the solid metals' calculated surface energies exceed their liquids' measured surface tensions), and were 0.76 J/m² too high on average, most of all on nitrides, SiC and diamond, and their differences were worse than predicting none (1.04 against 0.54 J/m²). The dipole is unchecked. Where two metals' barriers were calculated to differ by 0.65 eV or more, the measured difference was typically a third of that, so a ranking of metals is the calculation's, and may not hold in real contacts. The 25 electron barriers that were calculated at 0.6 eV or less, with 1.5 eV or more for holes, were 0.5 eV too low on average. About a fifth of the library was added after this comparison: most of its magnets, ordered alloys and semimetals, every crystal of over 24 atoms, and those with Pr, Nd or a noble gas. Eleven electron barriers with those metals, seven of them Cr's, were then 0.77 eV off, or 0.43 without Cr on BN, which was 2.2 eV too low. Three more were stopped unfinished.", "properties": {"electron barrier": {"bar": "missed, with an error in a change of substrate of 0.63 eV, against a bar of 0.40 and 1.31 for predicting no change", "least_change_taken_as_resolved": "0.65 eV"}, "hole barrier": {"bar": "missed, with an error in a change of substrate of 0.80 eV, against a bar of 0.40 and 1.71 for predicting no change", "least_change_taken_as_resolved": "0.8 eV"}}, "failed": {"a barrier's change between two metals on one substrate": "an error of 0.44 eV, against a bar of 0.40 and 0.38 for predicting no change", "work of separation": "an error in a change of 1.04 J/m², against a bar of 0.45 and 0.54 for predicting no change"}}, "known_limit": "Against measurements of liquid metals on crystals with a gap, this method's works of separation did worse than predicting no change. They are those of ideal, clean faces, and can be many times the measured ones, above all on diamond, SiC and nitrides.", "warnings": ["Nothing tests how far the two crystals would react in time, or whether this interface could be grown. Other faces, endings or oxygen contents can give very different values."], "substrate": {"formula": "AlN", "space_group": "P6_3mc", "lattice_lengths_A": [3.102, 3.102, 4.972], "face": "(10-10)", "cells_in_the_ending": 1, "outer_planes_before_relaxing": "AlN, AlN at 0.9 Å, AlN at 2.7 Å", "on_the_relaxed_bare_face": "each element's outermost atom lies at a depth of 0.0 Å for N and 0.2 Å for Al", "hse06_gap_eV": 5.64, "r2scan_rvv10_gap_without_spin_orbit_coupling_eV": 4.88, "spin_orbit_coupling_included": false, "bare_ionisation_energy_eV": 6.85, "bare_electron_affinity_eV": 1.21}, "film": {"formula": "MgAu", "space_group": "Pm-3m", "lattice_lengths_A": [3.253, 3.253, 3.253], "face": "(110)", "cells_in_the_ending": 1, "outer_planes_before_relaxing": "MgAu, MgAu at 2.3 Å", "on_the_relaxed_bare_face": "each element's outermost atom lies at a depth of 0.0 Å for Mg and 0.1 Å for Au", "note": "The lattice lengths are the unstrained crystal's, and the bare levels the strained film's.", "bare_work_function_eV": 4.14}, "fit": "6 cells of MgAu(110) on 6 of AlN(10-10), with [1-10] along [1-210], in 92.5 Å² and 228 atoms; the film is strained by +1.9% and +1.1% in the plane and −1.1% along its normal", "values": {"electron_barrier_eV": 3.05, "hole_barrier_eV": 2.59, "work_of_separation_J_per_m2": 1.57, "shortest_distance_across_A": 2.14, "interface_dipole_eV": -0.12}, "standard_errors": {}, "definitions": {"electron_barrier_eV": "The substrate's conduction edge less the Fermi level.", "hole_barrier_eV": "The Fermi level less the substrate's valence edge.", "work_of_separation_J_per_m2": "The energy to part the interface into two relaxed slabs, with the film still strained.", "shortest_distance_across_A": "The shortest distance between an atom of the substrate and one of the film.", "interface_dipole_eV": "How far joining raises the film's levels against the substrate's, from where a common vacuum level puts them."}, "search": ["the learned potential PET-MAD, with D3's dispersion, relaxed 32 placings, and has a work of separation of 1.79 J/m² for this one", "AlN ends, before relaxing and in one cell of its face, in AlN, AlN at 0.9 Å, AlN at 2.7 Å", "MgAu ends, before relaxing and in one cell of its face, in MgAu, MgAu at 2.3 Å"], "other_endings": [], "bonding": "shortest distance across 2.14 Å (Mg–N, the film's atom first); contacts within 1.17 times their covalent radii and 0.7 Å of both atoms' shortest: Mg–N 4.3 per nm² at 2.14–2.20 Å, Au–Al 7.6 per nm² at 2.49–2.91 Å, Mg–Al 4.3 per nm² at 2.75–2.89 Å", "structure": {"cell_A": [[9.305, 0.0, 0.0], [0.0, 9.944, 0.0], [0.0, 0.0, 43.2]], "symbols": "Al N Al N Al N Al N Al N Al N Al N Al N Al N Al N Al N Al N Al N Al N Al N Al N Al N Al N Al N Al N Al N Al N Al N Al N Al N Al N Al N Al N Al N Al N Al N Al N Al N Al N Al N Al N Al N Al N Al N Al N Al N Al N Al N Al N Al N Al N Al N Al N Al N Al N Al N Al N Al N Al N Al N Al N Al N Al N Al N Al N Al N Al N Al N Al N Al N Al N Al N Al N Al N Al N Al N Al N Al N Al N Al N Al N Al N Al N Al N Al N Al N Al N Al N Al N Mg Au Mg Au Mg Au Mg Au Mg Au Mg Au Mg Au Mg Au Mg Au Mg Au Mg Au Mg Au Mg Au Mg Au Mg Au Mg Au Mg Au Mg Au Mg Au Mg Au Mg Au Mg Au Mg Au Mg Au Mg Au Mg Au Mg Au Mg Au Mg Au Mg Au", "substrate_atoms": 168, "positions_from_the_learned_potential_A": [[3.1, 4.84, 7.63], [3.1, 3.09, 7.44], [1.55, 2.5, 8.2], [1.55, 0.6, 8.27], [1.55, 4.95, 10.11], [1.55, 3.06, 10.08], [9.3, 2.49, 10.96], [9.3, 0.59, 10.96], [3.1, 4.96, 12.76], [3.1, 3.07, 12.76], [1.55, 2.48, 13.65], [1.55, 0.58, 13.65], [1.55, 4.96, 15.44], [1.55, 3.07, 15.44], [0.0, 2.48, 16.34], [0.0, 0.58, 16.34], [3.1, 4.96, 18.13], [3.1, 3.07, 18.13], [1.55, 2.48, 19.02], [1.55, 0.58, 19.02], [1.55, 4.97, 20.82], [1.55, 3.07, 20.82], [0.0, 2.48, 21.7], [9.3, 0.59, 21.69], [3.1, 5.0, 23.61], [3.1, 3.08, 23.49], [1.61, 2.35, 24.29], [1.53, 0.51, 24.36], [3.1, 9.81, 7.63], [3.1, 8.06, 7.44], [1.55, 7.48, 8.2], [1.55, 5.58, 8.27], [1.55, 9.92, 10.11], [1.55, 8.04, 10.08], [9.3, 7.46, 10.96], [9.3, 5.56, 10.96], [3.1, 9.94, 12.76], [3.1, 8.04, 12.76], [1.55, 7.45, 13.65], [1.55, 5.55, 13.65], [1.55, 9.94, 15.44], [1.55, 8.04, 15.44], [0.0, 7.45, 16.34], [0.0, 5.55, 16.34], [3.1, 9.94, 18.13], [3.1, 8.04, 18.13], [1.55, 7.45, 19.02], [1.55, 5.55, 19.02], [1.55, 9.94, 20.8], [1.54, 8.04, 20.8], [9.3, 7.43, 21.68], [0.0, 5.54, 21.73], [3.11, 9.93, 23.49], [3.11, 8.07, 23.36], [1.61, 7.47, 24.22], [1.52, 5.64, 24.44], [6.2, 4.84, 7.63], [6.2, 3.09, 7.44], [4.65, 2.5, 8.2], [4.65, 0.6, 8.27], [4.65, 4.95, 10.11], [4.65, 3.06, 10.08], [3.1, 2.49, 10.96], [3.1, 0.59, 10.96], [6.2, 4.96, 12.76], [6.2, 3.07, 12.76], [4.65, 2.48, 13.65], [4.65, 0.58, 13.65], [4.65, 4.96, 15.44], [4.65, 3.07, 15.44], [3.1, 2.48, 16.34], [3.1, 0.58, 16.34], [6.2, 4.96, 18.13], [6.2, 3.07, 18.13], [4.65, 2.48, 19.02], [4.65, 0.58, 19.02], [4.65, 4.96, 20.82], [4.66, 3.07, 20.82], [3.1, 2.49, 21.67], [3.1, 0.6, 21.71], [6.19, 4.98, 23.55], [6.17, 3.07, 23.57], [4.6, 2.35, 24.3], [4.68, 0.51, 24.36], [6.2, 9.81, 7.63], [6.2, 8.06, 7.44], [4.65, 7.48, 8.2], [4.65, 5.58, 8.27], [4.65, 9.92, 10.11], [4.65, 8.04, 10.08], [3.1, 7.46, 10.96], [3.1, 5.56, 10.96], [6.2, 9.94, 12.76], [6.2, 8.04, 12.76], [4.65, 7.45, 13.65], [4.65, 5.55, 13.65], [4.65, 9.94, 15.44], [4.65, 8.04, 15.44], [3.1, 7.45, 16.34], [3.1, 5.55, 16.34], [6.2, 9.94, 18.13], [6.2, 8.04, 18.13], [4.65, 7.45, 19.02], [4.65, 5.55, 19.02], [4.65, 9.94, 20.8], [4.66, 8.04, 20.8], [3.1, 7.42, 21.62], [3.1, 5.54, 21.75], [6.24, 9.94, 23.47], [6.2, 8.05, 23.49], [4.59, 7.47, 24.23], [4.68, 5.64, 24.44], [9.3, 4.84, 7.63], [9.3, 3.09, 7.44], [7.75, 2.5, 8.2], [7.75, 0.6, 8.27], [7.75, 4.95, 10.11], [7.75, 3.06, 10.08], [6.2, 2.49, 10.96], [6.2, 0.59, 10.96], [9.3, 4.96, 12.76], [9.3, 3.07, 12.76], [7.75, 2.48, 13.65], [7.75, 0.58, 13.65], [7.75, 4.96, 15.44], [7.75, 3.07, 15.44], [6.2, 2.48, 16.34], [6.2, 0.58, 16.34], [9.3, 4.96, 18.13], [9.3, 3.07, 18.13], [7.75, 2.48, 19.02], [7.75, 0.58, 19.02], [7.75, 4.97, 20.82], [7.75, 3.07, 20.84], [6.2, 2.48, 21.7], [6.2, 0.59, 21.69], [0.01, 4.98, 23.55], [0.04, 3.07, 23.56], [7.76, 2.46, 24.37], [7.76, 0.61, 24.32], [9.3, 9.81, 7.63], [9.3, 8.06, 7.44], [7.75, 7.48, 8.2], [7.75, 5.58, 8.27], [7.75, 9.92, 10.11], [7.75, 8.04, 10.08], [6.2, 7.46, 10.96], [6.2, 5.56, 10.96], [9.3, 9.94, 12.76], [9.3, 8.04, 12.76], [7.75, 7.45, 13.65], [7.75, 5.55, 13.65], [7.75, 9.94, 15.44], [7.75, 8.04, 15.44], [6.2, 7.45, 16.34], [6.2, 5.55, 16.34], [9.3, 9.94, 18.13], [9.3, 8.04, 18.13], [7.75, 7.45, 19.02], [7.75, 5.55, 19.02], [7.76, 9.94, 20.8], [7.75, 8.04, 20.82], [6.21, 7.43, 21.68], [6.2, 5.54, 21.73], [9.27, 9.94, 23.47], [0.0, 8.05, 23.49], [7.76, 7.43, 24.35], [7.75, 5.56, 24.38], [0.79, 6.34, 35.76], [3.12, 8.0, 35.61], [3.12, 6.34, 33.45], [0.79, 8.0, 33.45], [0.8, 6.34, 31.18], [3.12, 8.0, 31.18], [3.12, 6.39, 28.93], [0.8, 7.99, 28.71], [0.81, 6.09, 26.45], [3.12, 7.87, 26.58], [5.44, 6.34, 35.76], [7.77, 8.0, 35.61], [7.77, 6.34, 33.45], [5.45, 8.0, 33.45], [5.45, 6.34, 31.18], [7.78, 8.0, 31.18], [7.77, 6.33, 28.86], [5.44, 7.99, 28.7], [5.42, 6.1, 26.45], [7.77, 8.05, 26.79], [0.79, 9.66, 35.76], [3.12, 1.37, 35.61], [3.12, 9.65, 33.45], [0.79, 1.37, 33.45], [0.8, 9.65, 31.18], [3.12, 1.37, 31.18], [3.12, 9.61, 28.82], [0.81, 1.11, 28.83], [0.97, 9.75, 26.3], [3.11, 1.77, 26.68], [5.44, 9.66, 35.76], [7.77, 1.37, 35.61], [7.77, 9.65, 33.45], [5.45, 1.37, 33.45], [5.45, 9.65, 31.18], [7.78, 1.37, 31.18], [7.77, 9.63, 28.98], [5.42, 1.11, 28.83], [5.25, 9.75, 26.3], [7.77, 1.41, 26.8], [0.79, 3.03, 35.76], [3.12, 4.68, 35.61], [3.12, 3.03, 33.45], [0.79, 4.68, 33.45], [0.8, 3.02, 31.18], [3.12, 4.68, 31.18], [3.12, 2.99, 29.06], [0.77, 4.86, 28.95], [0.72, 3.03, 27.02], [3.12, 4.56, 26.92], [5.44, 3.03, 35.76], [7.77, 4.68, 35.61], [7.77, 3.03, 33.45], [5.45, 4.68, 33.45], [5.45, 3.02, 31.18], [7.78, 4.68, 31.18], [7.77, 3.04, 28.97], [5.46, 4.85, 28.95], [5.52, 3.03, 27.02], [7.77, 4.44, 26.55]], "relaxed_positions_A": [[3.1, 4.84, 7.63], [3.1, 3.09, 7.44], [1.55, 2.5, 8.2], [1.55, 0.6, 8.27], [1.55, 4.95, 10.11], [1.55, 3.06, 10.08], [9.3, 2.49, 10.96], [9.3, 0.59, 10.96], [3.1, 4.96, 12.76], [3.1, 3.07, 12.76], [1.55, 2.48, 13.65], [1.55, 0.58, 13.65], [1.55, 4.96, 15.44], [1.55, 3.07, 15.44], [0.0, 2.48, 16.34], [0.0, 0.58, 16.34], [3.1, 4.96, 18.13], [3.1, 3.07, 18.13], [1.55, 2.48, 19.02], [1.55, 0.58, 19.02], [1.55, 4.97, 20.83], [1.55, 3.07, 20.81], [0.0, 2.48, 21.72], [9.31, 0.59, 21.69], [3.1, 5.0, 23.64], [3.1, 3.08, 23.5], [1.59, 2.37, 24.34], [1.53, 0.52, 24.37], [3.1, 9.81, 7.63], [3.1, 8.06, 7.44], [1.55, 7.48, 8.2], [1.55, 5.58, 8.27], [1.55, 9.92, 10.11], [1.55, 8.04, 10.08], [9.3, 7.46, 10.96], [9.3, 5.56, 10.96], [3.1, 9.94, 12.76], [3.1, 8.04, 12.76], [1.55, 7.45, 13.65], [1.55, 5.55, 13.65], [1.55, 9.94, 15.44], [1.55, 8.04, 15.44], [0.0, 7.45, 16.34], [0.0, 5.55, 16.34], [3.1, 9.94, 18.13], [3.1, 8.04, 18.13], [1.55, 7.45, 19.02], [1.55, 5.55, 19.02], [1.56, 9.94, 20.82], [1.54, 8.04, 20.8], [9.3, 7.44, 21.71], [0.0, 5.55, 21.73], [3.1, 9.94, 23.51], [3.1, 8.08, 23.36], [1.62, 7.49, 24.27], [1.52, 5.65, 24.45], [6.2, 4.84, 7.63], [6.2, 3.09, 7.44], [4.65, 2.5, 8.2], [4.65, 0.6, 8.27], [4.65, 4.95, 10.11], [4.65, 3.06, 10.08], [3.1, 2.49, 10.96], [3.1, 0.59, 10.96], [6.2, 4.96, 12.76], [6.2, 3.07, 12.76], [4.65, 2.48, 13.65], [4.65, 0.58, 13.65], [4.65, 4.96, 15.44], [4.65, 3.07, 15.44], [3.1, 2.48, 16.34], [3.1, 0.58, 16.34], [6.2, 4.96, 18.13], [6.2, 3.07, 18.13], [4.65, 2.48, 19.02], [4.65, 0.58, 19.02], [4.65, 4.97, 20.83], [4.66, 3.07, 20.81], [3.1, 2.5, 21.69], [3.1, 0.61, 21.71], [6.19, 4.98, 23.56], [6.16, 3.08, 23.54], [4.61, 2.37, 24.34], [4.68, 0.52, 24.37], [6.2, 9.81, 7.63], [6.2, 8.06, 7.44], [4.65, 7.48, 8.2], [4.65, 5.58, 8.27], [4.65, 9.92, 10.11], [4.65, 8.04, 10.08], [3.1, 7.46, 10.96], [3.1, 5.56, 10.96], [6.2, 9.94, 12.76], [6.2, 8.04, 12.76], [4.65, 7.45, 13.65], [4.65, 5.55, 13.65], [4.65, 9.94, 15.44], [4.65, 8.04, 15.44], [3.1, 7.45, 16.34], [3.1, 5.55, 16.34], [6.2, 9.94, 18.13], [6.2, 8.04, 18.13], [4.65, 7.45, 19.02], [4.65, 5.55, 19.02], [4.65, 9.94, 20.82], [4.66, 8.04, 20.8], [3.1, 7.42, 21.64], [3.1, 5.54, 21.75], [6.23, 9.95, 23.5], [6.21, 8.06, 23.5], [4.58, 7.49, 24.27], [4.69, 5.65, 24.45], [9.3, 4.84, 7.63], [9.3, 3.09, 7.44], [7.75, 2.5, 8.2], [7.75, 0.6, 8.27], [7.75, 4.95, 10.11], [7.75, 3.06, 10.08], [6.2, 2.49, 10.96], [6.2, 0.59, 10.96], [9.3, 4.96, 12.76], [9.3, 3.07, 12.76], [7.75, 2.48, 13.65], [7.75, 0.58, 13.65], [7.75, 4.96, 15.44], [7.75, 3.07, 15.44], [6.2, 2.48, 16.34], [6.2, 0.58, 16.34], [9.3, 4.96, 18.13], [9.3, 3.07, 18.13], [7.75, 2.48, 19.02], [7.75, 0.58, 19.02], [7.75, 4.97, 20.83], [7.75, 3.07, 20.83], [6.2, 2.48, 21.72], [6.2, 0.59, 21.69], [0.02, 4.98, 23.56], [0.04, 3.08, 23.54], [7.76, 2.49, 24.38], [7.75, 0.65, 24.31], [9.3, 9.81, 7.63], [9.3, 8.06, 7.44], [7.75, 7.48, 8.2], [7.75, 5.58, 8.27], [7.75, 9.92, 10.11], [7.75, 8.04, 10.08], [6.2, 7.46, 10.96], [6.2, 5.56, 10.96], [9.3, 9.94, 12.76], [9.3, 8.04, 12.76], [7.75, 7.45, 13.65], [7.75, 5.55, 13.65], [7.75, 9.94, 15.44], [7.75, 8.04, 15.44], [6.2, 7.45, 16.34], [6.2, 5.55, 16.34], [9.3, 9.94, 18.13], [9.3, 8.04, 18.13], [7.75, 7.45, 19.02], [7.75, 5.55, 19.02], [7.75, 9.94, 20.81], [7.75, 8.04, 20.82], [6.21, 7.44, 21.71], [6.2, 5.55, 21.73], [9.28, 9.95, 23.5], [-0.0, 8.06, 23.5], [7.76, 7.42, 24.39], [7.75, 5.55, 24.37], [0.78, 6.33, 35.82], [3.11, 7.98, 35.67], [3.11, 6.33, 33.5], [0.78, 7.98, 33.5], [0.79, 6.33, 31.24], [3.11, 7.98, 31.24], [3.11, 6.36, 28.98], [0.81, 8.0, 28.75], [0.8, 6.07, 26.48], [3.11, 7.88, 26.61], [5.43, 6.33, 35.82], [7.76, 7.98, 35.67], [7.76, 6.33, 33.5], [5.44, 7.98, 33.5], [5.44, 6.33, 31.24], [7.77, 7.98, 31.24], [7.77, 6.3, 28.86], [5.41, 8.0, 28.75], [5.42, 6.08, 26.47], [7.76, 8.11, 26.79], [0.78, 9.64, 35.82], [3.11, 1.36, 35.67], [3.11, 9.64, 33.5], [0.78, 1.35, 33.5], [0.79, 9.64, 31.24], [3.11, 1.36, 31.24], [3.11, 9.65, 28.87], [0.81, 1.2, 28.95], [1.04, 9.8, 26.35], [3.11, 1.79, 26.72], [5.43, 9.64, 35.82], [7.76, 1.36, 35.67], [7.76, 9.64, 33.5], [5.44, 1.35, 33.5], [5.44, 9.64, 31.24], [7.77, 1.36, 31.24], [7.77, 9.66, 29.03], [5.42, 1.2, 28.95], [5.18, 9.79, 26.35], [7.76, 1.27, 26.77], [0.78, 3.01, 35.82], [3.11, 4.67, 35.67], [3.11, 3.01, 33.5], [0.78, 4.67, 33.5], [0.79, 3.01, 31.24], [3.11, 4.67, 31.24], [3.11, 3.0, 29.11], [0.76, 4.78, 29.0], [0.68, 3.01, 27.01], [3.11, 4.59, 26.96], [5.43, 3.01, 35.82], [7.76, 4.67, 35.67], [7.76, 3.01, 33.5], [5.44, 4.67, 33.5], [5.44, 3.01, 31.24], [7.77, 4.67, 31.24], [7.76, 3.0, 28.99], [5.47, 4.78, 29.0], [5.54, 3.01, 27.01], [7.76, 4.44, 26.55]], "largest_force_eV_per_A": 0.06}, "run_times": ["structure search with the learned potential PET-MAD and D3 (228 atoms): 473 s on 16 vCPUs (AMD EPYC).", "r²SCAN+rVV10 potentials and edges of a bulk crystal in our DFT code (4 atoms): 4 s on 16 vCPUs (AMD EPYC).", "HSE06 band edges of a bulk crystal in our DFT code (4 atoms): 8 s on 16 vCPUs (Intel Xeon).", "r²SCAN+rVV10 relaxation of a slab in our DFT code, 3 runs (60 to 228 atoms): 34 to 478 s each on 16 vCPUs (AMD EPYC).", "r²SCAN+rVV10 single point of a slab in our DFT code, 3 runs (60 to 228 atoms): 36 to 682 s each on 16 vCPUs (AMD EPYC)."]}